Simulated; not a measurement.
{"material": "I4/mmm Bi₂O₂Se(103) on P-3m1 GeSb₄Te₇(0001)", "family": "junctions of semiconductors and insulators", "design": {"substrate": "GeSb4Te7", "film": "Bi2O2Se", "fit": 1}, "method": "Our DFT code. r²SCAN+rVV10 with PAW at 480 eV and a dipole correction, on two stoichiometric slabs that meet at one interface, in vacuum. A metal's slab is about 12 Å thick, and another's about 18 to 22 Å, or less in the densest crystals. The learned potential PET-MAD, with D3, thins the strained film, relaxes each slab's far face, and searches the placings of a few stored endings. It moves a magnetic metal, and some other magnets, only as a whole, and those thin as a usual metal does. For up to three pairs of endings, DFT then relaxes up to 6 Å on each side of the interface, with the rest of the film rigid, and the same atoms of each slab alone. The values are those of the pair with the highest work of separation less the cost of its two cuts, which is the potential's less what the bare slabs gain in DFT. Band edges are the unstrained bulk crystals' in HSE06, plus spin–orbit shifts from r²SCAN in VASP where an element is as heavy as Cu (in a magnet, only with Se, Br, Te or I). They are lined up by the atoms' potentials in each slab's middle, and followed to the interface along any field there. Where a metal's carriers enter r²SCAN's own bands, they are read just behind the relaxed atoms. The crystals were relaxed once beforehand in VASP's r²SCAN+rVV10, and PET-MAD ranked their faces.", "check_against_measurements": {"summary": "The valence offsets were compared with published measurements on 103 pairs, whatever face was measured, and the conduction offsets on 40, many of them derived from measured gaps. They were 0.91 and 0.93 eV off (root mean square). Half of the valence offsets were within 0.38 eV, but 19 missed by over 1 eV, and the worst by 3.9 eV. Sorted afterwards, those with a face that is said to be made neutral by a partly filled plane, or with a warning of a field, did no better than predicting no change, and those with a gap of over 6 eV were about 1.2 eV off. The work and the dipole are unchecked. About a fifth of the library was added after this comparison: most of its magnets, ordered alloys and semimetals, every crystal of over 24 atoms, and those with Pr, Nd or a noble gas.", "properties": {"valence offset": {"bar": "missed, with a mean error in a change of 0.92 eV, against a bar of 0.35 and 1.76 for predicting no change", "least_change_taken_as_resolved": "0.95 eV"}, "conduction offset": {"bar": "missed, with a mean error in a change of 0.70 eV, against a bar of 0.35 and 1.42 for predicting no change", "least_change_taken_as_resolved": "0.95 eV"}}}, "known_limit": "Our DFT code often warns that a k-mesh, which is shifted off Γ, lacks the crystal's symmetry. For 107 bulk crystals with that warning, the HSE06 gaps were within 0.1 eV of VASP's. Its effect on the slabs is untested.", "no_result": "The band edges of bulk GeSb₄Te₇ couldn't be calculated, so no DFT was run on the interface. The electrons did not reach self-consistency.", "run_times": ["structure search with the learned potential PET-MAD and D3 (192 atoms): 381 s on 16 vCPUs (AMD EPYC).", "r²SCAN+rVV10 potentials and edges of a bulk crystal in our DFT code, 2 runs (5 to 12 atoms): 5 to 17 s each on 16 vCPUs (AMD EPYC).", "HSE06 band edges of a bulk crystal in our DFT code, 2 runs (5 to 12 atoms): 6 to 36 s each on 16 vCPUs (AMD EPYC)."]}